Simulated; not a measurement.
{"property": "ideal hydrostatic tensile strength", "host": "GeTe", "host_structure": "polar rhombohedral", "load": "hydrostatic tension", "series": ["Ideal strengths of polar rhombohedral GeTe", "The ideal strength of crystals in hydrostatic tension"], "definition": "The crystal is expanded, with its atoms relaxed and its shape set so that the stress is the same in every direction. The strain is the mean linear one. The x axis is along [2 -1 -1 0]. The ideal strength is the first peak of the true stress against the engineering strain, along a path that keeps the cell's periodicity and the symmetry that the load leaves. It is an upper bound for a crystal with no defects, and real ones usually fail far below it.", "method": "r²SCAN, PBEsol and RPBE each relaxed the crystal and followed its own path, in VASP 6.6.1 (a patched build), in a cell of 2 atoms with 5,832 k-points and Gaussian smearing of 0.1 eV. All values are from plane waves to 600 eV and the PAW datasets Ge_d_GW and Te (but Te_GW in HSE06). Stresses were corrected for the basis's Pulay stress. An optimiser of ours relaxed whatever the load's symmetry leaves free, until what was left should change the stress by about 1% or 0.02 GPa, though a point, even the peak, can be some 6% high where the crystal is about to give way. The highest point was then nudged, within that symmetry, and relaxed again more tightly. A fall of under 2% or 0.03 GPa isn't counted as a peak. The peak is the highest calculated point, so its strain can be off by half a step, and its stress can be about 2% low. HSE06 is a single point at r²SCAN's peak, on 125 k-points. Its stress is the slope of its energy along that path, with r²SCAN's change to the finer mesh added, so it only estimates its own peak. The runs had no spin. r²SCAN's path was tested near its highest stress, and further back if it was unstable there. The test took the phonons by finite displacements (Phonopy), at the 16 wavevectors of a supercell of 32 atoms with 54 k-points, and long waves in every direction from the elastic constants under that stress. It misses instabilities at other wavevectors, and any that has healed by that strain. Wavevectors are in the conventional cell's reciprocal vectors. Gaps are those on the k-mesh. There is no spin–orbit coupling, zero-point motion or temperature.", "known_errors": "Values of this sort haven't been checked against measurements. In a sample of cases, a finer k-mesh with less smearing moved most peaks by under 1%, but several metals' by up to 7%. Where a curve pauses, the mesh can also decide whether that pause counts as the first peak, and so change the value severalfold. Single points in a second code, our DFT code, on the same structures gave most peak stresses within 2%, and all over 1 GPa within 6%. Where PBEsol's peak was estimated in the same way as HSE06's, as a test, it missed that functional's own by 1% at the median, but by over 10% in a few cases.", "doubts": ["Some of these results are doubtful; see the notes after them."], "peak_stress_GPa": {"r2SCAN": 1.7, "PBEsol": 3.98, "RPBE": 0.91, "HSE06": 2.04}, "agreement": "The methods span 3.07 GPa, or 142% of their mean size.", "strain_at_the_peak_percent": {"r2SCAN": 4.4, "PBEsol": 6.7, "RPBE": 3.0}, "how_the_path_ends": {"r2SCAN, PBEsol and RPBE": "The stress passes through a smooth peak."}, "earlier_instability": "In r²SCAN no tested phonon or long wave is clearly unstable at a strain of 3.5%, where the stress is 97% of its highest.", "peak_stress_over_three_times_the_bulk_modulus_r2SCAN": 0.021, "unstrained_crystal": {"space_group": "R3m (160)", "conventional_cell_to_which_the_indices_refer": {"r2SCAN": {"a_ang": 4.19, "c_ang": 11.051, "gamma": 120.0}, "PBEsol": {"a_ang": 4.164, "c_ang": 10.444, "gamma": 120.0}, "RPBE": {"a_ang": 4.261, "c_ang": 11.35, "gamma": 120.0}}, "three_times_the_bulk_modulus_from_the_elastic_constants_r2SCAN_GPa": 81, "the_same_from_a_parabola_through_the_path's_first_three_points_r2SCAN_GPa": 81, "structure_r2SCAN": {"cell_ang": [[2.095, 1.209, 3.684], [-2.095, 1.209, 3.684], [0.0, -2.419, 3.684]], "atoms_ang": ["Ge 0.000 0.000 2.564", "Te 0.000 0.000 8.487"]}}, "path_r2SCAN": {"columns": ["strain_percent", "stress_GPa", "energy_meV_per_atom", "volume_change_percent", "the_Ge–Te_bond_that_stretches_most_ang", "gap_eV"], "rows": ["0.0 | 0.0 | 0.0 | 0.0 | 3.297 | 0.59", "0.8 | 0.59 | 1.4 | 2.4 | 3.352 | 0.61", "2.0 | 1.26 | 7.4 | 6.1 | 3.439 | 0.63", "3.0 | 1.55 | 14.9 | 9.1 | 3.521 | 0.6", "3.5 | 1.64 | 19.2 | 10.6 | 3.564 | 0.58", "4.0 | 1.67 | 23.5 | 12.0 | 3.61 | 0.55", "4.4 | 1.7 | 27.2 | 13.3 | 3.649 | 0.52", "5.0 | 1.66 | 31.9 | 14.9 | 3.706 | 0.47", "6.0 | 1.48 | 39.1 | 17.5 | 3.814 | 0.36"]}, "tests_of_stability_r2SCAN": {"columns": ["strain_percent", "lowest_phonon", "stiffness_of_the_softest_long_wave_GPa"], "rows": ["3.5 | 1.10 THz at q = (0, 0.25, -1) | 2.5"]}, "path_PBEsol_strain_percent_and_stress_GPa": "0.0 0.0; 0.8 0.94; 2.0 2.07; 4.0 3.34; 5.0 3.71; 6.0 3.9; 6.7 3.98; 8.0 3.84", "path_RPBE_strain_percent_and_stress_GPa": "0.0 0.0; 0.8 0.37; 2.0 0.79; 2.5 0.84; 3.0 0.91; 3.2 0.88; 3.5 0.84; 3.8 0.82; 4.0 0.8", "at_the_highest_stress_r2SCAN": {"space_group": "R3m (160)", "stresses_xx_yy_zz_yz_xz_xy_GPa_tension_positive": [1.69, 1.69, 1.71, 0.0, 0.0, 0.0], "bonds_in_the_cell_with_their_lengths_unstrained_and_here_ang": ["3 Ge–Te: 3.30 to 3.65", "3 Ge–Te: 2.82 to 2.82"], "structure": {"cell_ang": [[2.095, 1.209, 4.174], [-2.095, 1.209, 4.174], [0.0, -2.419, 4.174]], "atoms_ang": ["Ge 0.000 0.000 2.807", "Te 0.000 0.000 9.714"]}}, "gaps_there_on_HSE06's_mesh_eV": {"HSE06": 0.93, "r2SCAN": 0.74}, "notes_on_the_results": {"doubts": ["HSE06's estimate is rough, since on its coarser k-mesh the same estimate of r²SCAN's own stress is 28% off.", "The functionals peak at very different strains, so they may not fail in the same way."]}, "run_times": ["r²SCAN relaxation of the crystal, in VASP (2 atoms): 570 s on 16 vCPUs (AMD EPYC).", "r²SCAN relaxations along the path, in VASP, 2 runs (2 atoms): 278 to 1,294 s each on 16 vCPUs (AMD EPYC).", "HSE06 single point at the peak, in VASP (2 atoms): 302 s on 32 vCPUs (AMD EPYC).", "r²SCAN single point at the peak, in VASP (2 atoms): 14 s on 16 vCPUs (Intel Xeon).", "r²SCAN phonons and stiffness of the unstrained crystal, in VASP (32 atoms): 3,924 s on 32 vCPUs (AMD EPYC).", "r²SCAN phonons and stiffness of the strained crystal, in VASP (32 atoms): 4,448 s on 32 vCPUs (AMD EPYC).", "PBEsol relaxation of the crystal, in VASP (2 atoms): 159 s on 16 vCPUs (AMD EPYC).", "PBEsol relaxations along the path, in VASP (2 atoms): 420 s on 16 vCPUs (AMD EPYC).", "RPBE relaxation of the crystal, in VASP (2 atoms): 196 s on 16 vCPUs (AMD EPYC).", "RPBE relaxations along the path, in VASP (2 atoms): 906 s on 16 vCPUs (AMD EPYC)."]}